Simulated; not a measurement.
{"formula": "YOsH5", "space_group": "Cmcm", "property": "effective masses", "method": {"name": "r²SCAN without spin–orbit coupling or phonons, as the bare bands' conductivity masses, averaged over each edge's carriers at 300 K", "program": "The DFT code and BoltzTraP2 26.3.1", "known_error": "We have no test on the edges of a gap that may lie between d levels, whose masses depend strongly on the functional."}, "notes": ["A carrier's mass is the harmonic mean over directions.", "The distance to the next band is the least at one k-point, among the states within 0.1 eV of the edge.", "Spin–orbit coupling on its heavy atoms can change the masses markedly.", "Coordinates of k are in the reciprocal axes of the conventional cell.", "The remaining notes are on the crystal's structure and ground state.", "The gap in r²SCAN is typically 20 to 30% too narrow, by our tests.", "With spin–orbit coupling a gap in r²SCAN is usually too narrow, so it needn't be nearer the real one than the gap without."], "caution": "Some of these results are doubtful; see the notes after them.", "values": {"electron_mass_mₑ": 0.71, "electron_masses_by_direction_mₑ": {"along c": 0.31, "along b": 1.3, "along a": 3.4}, "electron_density_of_states_mass_mₑ": 2.7, "effective_density_of_conduction_states_at_300_K_per_cm3": 1.1e+20, "conduction_bottom_at": "near k = (0.21, 0.02, 0.31)", "distance_to_the_next_conduction_band_eV": 0.51, "hole_mass_mₑ": 1.4, "hole_masses_by_direction_mₑ": {"along c": 0.53, "along a": 4.6, "along b": 18}, "hole_density_of_states_mass_mₑ": 7.1, "effective_density_of_valence_states_at_300_K_per_cm3": 4.7e+20, "valence_top_at": "zone-boundary point k = (0.5, 0.5, 0)", "distance_to_the_next_valence_band_eV": 0.04}, "structure": {"cell": {"a": 4.774, "b": 8.319, "c": 6.135}, "sites": [["Y", "4c", 0, 0.3309, 0.25], ["Os", "4a", 0, 0, 0], ["H", "4c", 0, 0.8894, 0.25], ["H", "16h", 0.2373, 0.3737, 0.5662]], "relaxed_in": "r²SCAN", "starting_structure": "a guess, made by putting other elements into another crystal's structure, and relaxing or resizing it with learned potentials"}, "ground_state": {"method": "r²SCAN", "program": "dft", "energy_above_hull_meV_per_atom": 0, "magnetic_order": "none"}, "notes_on_the_results": {"notes": ["HSE06 puts the valence top near k = (0, 0, 0.19), so the holes' masses may differ from these."]}, "run_times": {"this_property": ["r²SCAN single point with band energies, 3 runs (14 atoms, 90 k-points): from 7 s (bands at 32 k-points) to 14 s (bands at 90 k-points) on 4 vCPUs (Intel Xeon), summing to 28 s.", "r²SCAN single point with band energies, 4 runs (14 atoms, 90 k-points): from 7 s (bands at 263 k-points) to 9 s (bands at 287 k-points) on 16 vCPUs (Intel Xeon), summing to 30 s.", "BoltzTraP2, band interpolation and Boltzmann transport (14 atoms, 4 bands, 632 irreducible k-points): 32 s on 4 vCPUs (AMD EPYC).", "Together these used 12 vCPU-minutes."]}}